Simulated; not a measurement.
{"series": "Diffusion of O along the (10-11)[1-210] symmetric tilt boundary of metals", "what_changes": "the host", "about": "These values are gathered from the members' own records, and the series may have further members that aren't given here. A pair of members is compared in the methods that have both. The methods disagree on it if two put it in opposite orders, each by more than any stated margin, and it's otherwise too close to tell if one is within that margin. Signs are counted likewise. A percentage is null where the mean size is within the margin. Agreement between methods doesn't show that they're right.", "quantities": [{"quantity": "activation energy in the easiest direction, in eV", "methods_and_checks": [{"for": ["Ti (hcp)", "Ru (hcp)"], "about": "r²SCAN forms and saddles in the DFT code, from a learned potential's search, with the other methods as single points on those structures, scaled to their own lattices. They're at 0 K, with one defect in a small periodic cell. Each activation energy counts from the lowest state in its own cell, so a boundary that binds the mover can have a higher one than the crystal and still carry more. H, B, C, N and O were made to travel only as interstitials. This sort missed its lab check, of activation energies in metals. Differences between guests in one metal were off by 0.41 eV, or 148% of their measured size. Differences between metals' self-diffusion were off by 0.50 eV, or 54% of their measured size. Most guests' measurements are of the triple product, which includes segregation, and were compared with the route's top over the guest in the perfect crystal. The median of three of our higher-energy boundaries stood for a polycrystal. Each was taken in its easiest direction, though a real polycrystal needs the harder ones too."}, {"for": ["Co (hcp)"], "about": "Each activation energy counts from the lowest state in its own cell, so a boundary that binds the mover can have a higher one than the crystal and still carry more. H, B, C, N and O were made to travel only as interstitials. This sort missed its lab check, of activation energies in metals. Differences between guests in one metal were off by 0.41 eV, or 148% of their measured size. Differences between metals' self-diffusion were off by 0.50 eV, or 54% of their measured size. Most guests' measurements are of the triple product, which includes segregation, and were compared with the route's top over the guest in the perfect crystal. The median of three of our higher-energy boundaries stood for a polycrystal. Each was taken in its easiest direction, though a real polycrystal needs the harder ones too."}], "members": [{"member": "Ti (hcp)", "r²SCAN": 1.99, "PBEsol": 1.89, "RPBE": 1.73}, {"member": "Co (hcp)"}, {"member": "Ru (hcp)", "r²SCAN": 0.95, "PBEsol": 0.91, "RPBE": 0.83}]}, {"quantity": "segregation energy of the lowest state, in eV (negative where it's bound)", "methods_and_checks": [{"for": ["Ti (hcp)", "Ru (hcp)"], "about": "r²SCAN forms and saddles in the DFT code, from a learned potential's search, with the other methods as single points on those structures, scaled to their own lattices. They're at 0 K, with one defect in a small periodic cell. Each activation energy counts from the lowest state in its own cell, so a boundary that binds the mover can have a higher one than the crystal and still carry more. H, B, C, N and O were made to travel only as interstitials. This sort missed its lab check, of activation energies in metals. Differences between guests in one metal were off by 0.41 eV, or 148% of their measured size. Differences between metals' self-diffusion were off by 0.50 eV, or 54% of their measured size. Most guests' measurements are of the triple product, which includes segregation, and were compared with the route's top over the guest in the perfect crystal. The median of three of our higher-energy boundaries stood for a polycrystal. Each was taken in its easiest direction, though a real polycrystal needs the harder ones too."}, {"for": ["Co (hcp)"], "about": "Each activation energy counts from the lowest state in its own cell, so a boundary that binds the mover can have a higher one than the crystal and still carry more. H, B, C, N and O were made to travel only as interstitials. This sort missed its lab check, of activation energies in metals. Differences between guests in one metal were off by 0.41 eV, or 148% of their measured size. Differences between metals' self-diffusion were off by 0.50 eV, or 54% of their measured size. Most guests' measurements are of the triple product, which includes segregation, and were compared with the route's top over the guest in the perfect crystal. The median of three of our higher-energy boundaries stood for a polycrystal. Each was taken in its easiest direction, though a real polycrystal needs the harder ones too."}], "members": [{"member": "Ti (hcp)", "r²SCAN": -0.04, "PBEsol": -0.05, "RPBE": -0.04}, {"member": "Co (hcp)"}, {"member": "Ru (hcp)", "r²SCAN": -0.85, "PBEsol": -0.88, "RPBE": -0.77}]}, {"quantity": "activation energy in the easiest direction less the perfect crystal's, in eV", "methods_and_checks": [{"for": ["Ti (hcp)", "Ru (hcp)"], "about": "r²SCAN forms and saddles in the DFT code, from a learned potential's search, with the other methods as single points on those structures, scaled to their own lattices. They're at 0 K, with one defect in a small periodic cell. Each activation energy counts from the lowest state in its own cell, so a boundary that binds the mover can have a higher one than the crystal and still carry more. H, B, C, N and O were made to travel only as interstitials. This sort missed its lab check, of activation energies in metals. Differences between guests in one metal were off by 0.41 eV, or 148% of their measured size. Differences between metals' self-diffusion were off by 0.50 eV, or 54% of their measured size. Most guests' measurements are of the triple product, which includes segregation, and were compared with the route's top over the guest in the perfect crystal. The median of three of our higher-energy boundaries stood for a polycrystal. Each was taken in its easiest direction, though a real polycrystal needs the harder ones too."}, {"for": ["Co (hcp)"], "about": "Each activation energy counts from the lowest state in its own cell, so a boundary that binds the mover can have a higher one than the crystal and still carry more. H, B, C, N and O were made to travel only as interstitials. This sort missed its lab check, of activation energies in metals. Differences between guests in one metal were off by 0.41 eV, or 148% of their measured size. Differences between metals' self-diffusion were off by 0.50 eV, or 54% of their measured size. Most guests' measurements are of the triple product, which includes segregation, and were compared with the route's top over the guest in the perfect crystal. The median of three of our higher-energy boundaries stood for a polycrystal. Each was taken in its easiest direction, though a real polycrystal needs the harder ones too."}], "members": [{"member": "Ti (hcp)", "r²SCAN": -0.26, "PBEsol": -0.31, "RPBE": -0.2}, {"member": "Co (hcp)"}, {"member": "Ru (hcp)", "r²SCAN": -0.19, "PBEsol": -0.13, "RPBE": -0.15}]}, {"quantity": "activation energy of that mover's dilute flux in the easiest direction less the perfect crystal's, in eV (with the segregation energy counted)", "methods_and_checks": [{"for": ["Ti (hcp)", "Ru (hcp)"], "about": "r²SCAN forms and saddles in the DFT code, from a learned potential's search, with the other methods as single points on those structures, scaled to their own lattices. They're at 0 K, with one defect in a small periodic cell. Each activation energy counts from the lowest state in its own cell, so a boundary that binds the mover can have a higher one than the crystal and still carry more. H, B, C, N and O were made to travel only as interstitials. This sort missed its lab check, of activation energies in metals. Differences between guests in one metal were off by 0.41 eV, or 148% of their measured size. Differences between metals' self-diffusion were off by 0.50 eV, or 54% of their measured size. Most guests' measurements are of the triple product, which includes segregation, and were compared with the route's top over the guest in the perfect crystal. The median of three of our higher-energy boundaries stood for a polycrystal. Each was taken in its easiest direction, though a real polycrystal needs the harder ones too."}, {"for": ["Co (hcp)"], "about": "Each activation energy counts from the lowest state in its own cell, so a boundary that binds the mover can have a higher one than the crystal and still carry more. H, B, C, N and O were made to travel only as interstitials. This sort missed its lab check, of activation energies in metals. Differences between guests in one metal were off by 0.41 eV, or 148% of their measured size. Differences between metals' self-diffusion were off by 0.50 eV, or 54% of their measured size. Most guests' measurements are of the triple product, which includes segregation, and were compared with the route's top over the guest in the perfect crystal. The median of three of our higher-energy boundaries stood for a polycrystal. Each was taken in its easiest direction, though a real polycrystal needs the harder ones too."}], "members": [{"member": "Ti (hcp)", "r²SCAN": -0.31, "PBEsol": -0.36, "RPBE": -0.24}, {"member": "Co (hcp)"}, {"member": "Ru (hcp)", "r²SCAN": -1.03, "PBEsol": -1.01, "RPBE": -0.93}]}]}